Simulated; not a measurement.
{"formula": "Ba3SiN3H", "space_group": "Cmce", "property": "Bader charges", "method": {"name": "r²SCAN, with Bader's analysis of the density", "program": "our DFT code", "known_error": "In our tests on over 100 crystals, our DFT code's and VASP's mean charges of an element differed by 0.01 e in the median, and by about 0.3 e at most, in perchlorates, where our DFT code's match a calculation with all the electrons."}, "notes": ["Sites are numbered by element in the order of the structure's list, and are given only where an element's atoms differ by 0.05 e or more.", "A Bader charge is not an oxidation state: in a salt it's usually smaller, and in an alloy it also counts how the atoms share the space.", "Our own script averages the atoms' charges, and gives any maximum of the density on a bond between two like atoms of a non-metal or metalloid to those atoms.", "The remaining notes are on the crystal's structure and ground state.", "The gap in r²SCAN is typically 20 to 30% too narrow, by our tests."], "values": {"mean_charges_e": {"Ba": 1.37, "Si": 3.1, "N": -2.15, "H": -0.74}, "charges_of_unlike_sites_e": {"N1": -2.26, "N2": -2.11, "N3": -2.09}, "mean_basin_volumes_Å3": {"Ba": 26.1, "Si": 3.5, "N": 18.0, "H": 14.7}}, "structure": {"cell": {"a": 5.649, "b": 11.815, "c": 18.027}, "sites": [["Ba", "8f", 0, 0.0621, 0.136], ["Ba", "8f", 0, 0.14, 0.5247], ["Ba", "8f", 0, 0.2466, 0.8179], ["Si", "8f", 0, 0.0629, 0.6932], ["N", "8e", 0.25, 0.4639, 0.25], ["N", "8f", 0, 0.0272, 0.3844], ["N", "8f", 0, 0.2082, 0.6663], ["H", "8f", 0, 0.1361, 0.9701]], "relaxed_in": "r²SCAN", "starting_structure": "a guess, made by putting other elements into another crystal's structure, and relaxing or resizing it with learned potentials"}, "ground_state": {"method": "r²SCAN", "program": "our DFT code", "energy_above_hull_meV_per_atom": 0, "magnetic_order": "none"}, "run_times": {"this_property": ["Our DFT code, r²SCAN single point with Bader charges (32 atoms, 80 k-points): 39 s on 16 vCPUs (Intel Xeon)."]}}